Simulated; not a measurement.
{"property": "segregation of a dopant, solute or vacancy to a planar fault", "host": "Ir", "host_structure": "fcc", "fault": "top of the slip by 1/6[1 1 -2] on (1 1 1)", "guest": "Re on a site of Ir", "series": ["Guests on sites of Ir at the top of the slip by 1/6[1 1 -2] on (1 1 1) in fcc Ir"], "definition": "A segregation energy is that of the cell with the guest at a site, less that with it at the reference, 10.0 Å from the fault's middle. A negative one means that the fault binds the guest. The crystal has slipped by 0.58 of the vector, where its energy is highest, so a negative one lowers the barrier to slip.", "method": "r²SCAN, with plane waves and PAW, in a fixed periodic cell of 120 sites, in which the faults lie 22 Å apart and the guest 9.4 Å from its images. The learned potential PET-MAD, which knows no charge, relaxed 15 starts, with the guest or its neighbours pushed off each site. r²SCAN relaxed every atom, from each ideal site, keeping each start's symmetry, with each atomic plane's centre held sideways. The plane waves faded out smoothly about a cutoff of 570 eV, with Gaussian smearing of 0.2 eV, and energies are taken to zero width. It was relaxed on 4×4×1 k-points, and its energy is on 7×7×2. The DFT code's search for lower electronic states ran on each final structure, on the coarser mesh, and included magnetic ones. PBEsol and RPBE repeated the main sites as single points on r²SCAN's structures, at 330 and 330 eV. The structures were scaled by 0.996 for PBEsol and 1.011 for RPBE, which brings the pure host to that functional's own volume. There is no spin–orbit coupling, and no vibration or temperature. Neighbours are listed out to 3.32 Å, or to 1.22 times the nearest one's distance if that is more.", "known_errors": "These segregation energies haven't been checked against measurements. Wider or longer cells, or denser k-meshes, moved the energies of ten substitutional solutes in nonmagnetic elemental metals by 0.005 eV (5%) on average, and at most by 0.02. Larger cells weren't tried in compounds. A search with three times the starts and no symmetry changed one of 13 cases drawn at random, none of them an interstitial, by over 0.01 eV. That was Ni in TiN, by 0.06, which can leave its site in several directions. A metal's expansion is an estimate, corrected by the finer mesh's stress and a guessed stiffness, and can differ by 0.05 Å from its relaxed structure's.", "segregation_energy_on_the_site_nearest_the_fault's_middle_eV": {"r2SCAN": 0.1, "PBEsol": 0.102, "RPBE": 0.103}, "agreement": "The methods agree on the sign. They span 0.003, or 3% of their mean size.", "lowest_site_near_the_fault": {"height_ang": -3.37, "segregation_energy_eV": {"r2SCAN": -0.131, "PBEsol": -0.125, "RPBE": -0.119}}, "sites": [{"height_ang": -1.16, "segregation_energy_eV": {"r2SCAN": 0.1, "PBEsol": 0.102, "RPBE": 0.103}, "r2SCAN": {"without_the_guest": {"neighbours_ang": "2 Ir at 2.695, 3 Ir at 2.707, 6 Ir at 2.719, 1 Ir at 3.220", "bader_charge_e": -0.02}, "neighbours_ang": "1 Ir at 2.664, 2 Ir at 2.673, 2 Ir at 2.683, 2 Ir at 2.691, 1 Ir at 2.704, 1 Ir at 2.709, 2 Ir at 2.732, 1 Ir at 3.177", "move_off_the_site_ang": 0.03, "bader_charge_e": 0.81, "segregation_on_the_coarser_mesh_eV": 0.109}}, {"height_ang": -3.37, "segregation_energy_eV": {"r2SCAN": -0.131, "PBEsol": -0.125, "RPBE": -0.119}, "r2SCAN": {"without_the_guest": {"neighbours_ang": "3 Ir at 2.707, 9 Ir at 2.718", "bader_charge_e": 0.02}, "neighbours_ang": "2 Ir at 2.673, 3 Ir at 2.683, 2 Ir at 2.697, 2 Ir at 2.704, 2 Ir at 2.713, 1 Ir at 2.726", "move_off_the_site_ang": 0.03, "bader_charge_e": 0.85, "segregation_on_the_coarser_mesh_eV": -0.126}}, {"height_ang": -5.58, "segregation_energy_eV": {"r2SCAN": 0.008}, "r2SCAN": {"without_the_guest": {"neighbours_ang": "12 Ir at 2.718", "bader_charge_e": 0.0}, "neighbours_ang": "12 Ir at 2.697", "move_off_the_site_ang": 0.0, "bader_charge_e": 0.83, "segregation_on_the_coarser_mesh_eV": 0.013}}, {"height_ang": -7.8, "segregation_energy_eV": {"r2SCAN": 0.003}, "r2SCAN": {"without_the_guest": {"neighbours_ang": "12 Ir at 2.719", "bader_charge_e": 0.0}, "neighbours_ang": "9 Ir at 2.697, 3 Ir at 2.701", "move_off_the_site_ang": 0.0, "bader_charge_e": 0.83, "segregation_on_the_coarser_mesh_eV": 0.01}}, {"height_ang": -10.02, "role": "the reference", "stands_at_eV": 0.0, "r2SCAN": {"without_the_guest": {"neighbours_ang": "12 Ir at 2.719", "bader_charge_e": 0.0}, "neighbours_ang": "12 Ir at 2.698", "move_off_the_site_ang": 0.0, "bader_charge_e": 0.83}}], "change_in_the_fault's_energy_for_each_percent_of_those_sites_mJ_per_m2": {"about": "It's an estimate for dilute guests spread at random, with no segregation. One part sums the energies on the 6 atomic planes of Ir nearest the fault, and is uncertain by about 0.8, from the reference alone. The other is from the fault's own stress, as each per cent changes the lattice by +0.007%, taken as alike along all axes.", "r2SCAN": -1.2, "its_parts": {"from_the_sites": -1.2, "from_the_lattice": 0.0}}, "relaxation_volume_at_the_reference_from_the_cell's_pressure_r2SCAN_ang3": 0.3, "clean_fault_r2SCAN": {"energy_mJ_per_m2": 730, "expansion_along_the_normal_ang": 0.07, "volume_for_each_site_ang3": 14.26}, "perfect_crystal_r2SCAN": {"space_group": "Fm-3m (225)", "unstrained_cell_to_which_the_indices_refer": {"a_ang": 3.845, "b_ang": 3.845, "c_ang": 3.845, "alpha": 90.0, "beta": 90.0, "gamma": 90.0}, "bulk_modulus_at_fixed_shape_and_sites_GPa": 377}, "structures_r2SCAN": {"about": "The atoms are those nearest the guest, in Å from it, with z along the fault's normal.", "cell_ang": [[8.157, -4.709, 0.0], [0.0, 9.419, 0.0], [-0.571, 1.24, 22.269]], "at_a_height_of_-1.16_ang": ["Re 0.000 0.000 0.000", "Ir -1.317 -0.759 -2.188", "Ir 0.822 -1.099 2.293", "Ir -0.542 1.266 2.293", "Ir -1.325 -2.332 -0.024", "Ir -2.683 0.023 -0.024", "Ir 1.367 -0.759 -2.188", "Ir 0.025 1.568 -2.188", "Ir 1.378 -2.327 -0.014", "Ir -1.330 2.360 -0.014", "Ir 2.731 0.020 -0.015", "Ir 1.380 2.359 -0.014", "Ir -1.902 -1.096 2.297", "Ir 2.169 1.254 2.315", "Ir 0.024 -3.133 -2.224", "Ir -2.704 1.591 -2.224", "Ir 2.747 1.588 -2.217", "Ir -0.551 -3.458 2.310", "Ir -3.272 1.254 2.311", "Ir 3.530 -1.099 2.309", "Ir 0.812 3.610 2.310", "Ir -0.546 -0.313 4.509", "Ir -4.049 -2.336 -0.012", "Ir 2.165 -3.453 2.306", "Ir -2.697 -3.121 -2.221", "Ir -1.910 3.606 2.306", "Ir 0.024 -4.692 -0.015", "Ir -1.334 0.799 -4.429", "Ir 0.023 -1.552 -4.429", "Ir -4.055 2.369 -0.015"], "at_the_reference": ["Re 0.000 0.000 0.000", "Ir 1.348 2.335 0.001", "Ir 2.696 -0.001 0.001", "Ir 1.348 -0.780 -2.203", "Ir -2.697 0.000 0.000", "Ir -1.349 2.335 0.000", "Ir -1.349 -2.336 0.000", "Ir -0.001 -1.559 2.202", "Ir 1.348 -2.337 0.000", "Ir -1.350 0.778 2.203", "Ir -1.349 -0.779 -2.203", "Ir -0.001 1.557 -2.203", "Ir 1.349 0.779 2.204", "Ir 2.723 1.572 -2.222", "Ir 0.000 -3.145 -2.222", "Ir 2.724 -1.573 2.222", "Ir -0.001 3.145 2.222", "Ir -2.725 -1.573 2.222", "Ir -2.725 1.572 -2.222", "Ir 1.357 0.783 -4.435", "Ir -0.001 -1.568 -4.436", "Ir -1.359 0.783 -4.436", "Ir -0.001 1.567 4.438", "Ir -1.359 -0.785 4.437", "Ir 2.719 3.137 2.218", "Ir 4.076 -0.786 -2.219", "Ir -1.358 3.923 -2.218", "Ir 1.357 -0.784 4.438", "Ir 4.078 2.354 0.000", "Ir -2.720 -3.138 -2.219"]}, "run_times": ["r²SCAN relaxation of the perfect crystal, in the DFT code (1 atoms): 14 s on 8 vCPUs (AMD EPYC).", "r²SCAN single points of the perfect crystal, in the DFT code (10 atoms): 239 s on 8 vCPUs (AMD EPYC).", "r²SCAN relaxations and single points along a slip, in the DFT code, 2 runs (10 atoms): 245 to 1,993 s each on 16 vCPUs (AMD EPYC).", "a search of a guest's sites and forms on the learned potential PET-MAD (120 atoms): 38 s on 16 vCPUs (Intel Xeon).", "r²SCAN runs of the wide cell without a guest, in the DFT code, 2 runs (120 atoms): 622 to 1,418 s each on 16 vCPUs (AMD EPYC, Intel Xeon).", "r²SCAN relaxation and single point of a guest at one site, in the DFT code, 5 runs (120 atoms): 1,206 to 8,801 s each on 32 vCPUs (AMD EPYC, Intel Xeon).", "PBEsol search for the perfect crystal's volume, in the DFT code (1 atoms): 5 s on 8 vCPUs (AMD EPYC).", "PBEsol single points on r²SCAN's structures, in the DFT code, 3 runs (120 atoms): 721 to 890 s each on 16 vCPUs (AMD EPYC, Intel Xeon).", "RPBE search for the perfect crystal's volume, in the DFT code (1 atoms): 4 s on 8 vCPUs (AMD EPYC).", "RPBE single points on r²SCAN's structures, in the DFT code, 3 runs (120 atoms): 408 to 1,131 s each on 16 vCPUs (AMD EPYC, AMD EPYC 9R45, Intel Xeon)."]}